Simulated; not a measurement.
{"formula": "Ag4HgSi2S7", "space_group": "Cc", "property": "surface energy and band edges", "of": {"face": "(3 1 -2)", "terminations": ["AgS (out of Ag2HgS2), with Ag2SiS (out of Ag2SiS2) at 1.87 Å and SiS2 at 2.08 Å beneath it as cut", "S (out of Ag2SiS2), with S at 1.70 Å, AgHgS (out of Ag2HgS2) at 1.87 Å and AgSi2S4 at 2.19 Å beneath it as cut"]}, "method": {"name": "r²SCAN on a slab", "program": "dft"}, "notes": ["The cut isn't flat, but goes round some atoms.", "The cut breaks 6.7 Ag–S (2.48 to 2.72 Å), 2.2 Hg–S (2.49 to 2.82 Å) and 1.1 Si–S (2.09 to 2.21 Å) bonds per nm², besides 0.6 Ag–Ag (3.09 Å) contacts, for the two new faces together.", "The slab's two sides differ, so its energy and stress are their means, and any pair of numbers is in the order of the terminations.", "The slab is bare and stoichiometric. A learned potential (PET-OMat) chose its cut and starting positions, from which r²SCAN relaxed it, with its middle held.", "The values leave out spin–orbit coupling.", "The remaining notes are on the crystal's structure and ground state.", "r²SCAN puts Cu's and Ag's filled d levels too high, so such a compound's gap is typically 0.6 to 1.1 eV too narrow, and can close."], "caution": "Some of these results are doubtful; see the notes after them.", "values": {"mean_surface_energy_J_per_m2": null, "ionisation_energy_eV": null, "electron_affinity_eV": null}, "structure": {"cell": {"a": 17.298, "b": 6.697, "c": 10.551, "beta": 92.41}, "sites": [["Ag", "4a", 0, 0.0954, 0], ["Ag", "4a", 0.0646, 0.2739, 0.3649], ["Ag", "4a", 0.2174, 0.3046, 0.0668], ["Ag", "4a", 0.2758, 0.1708, 0.4532], ["Hg", "4a", 0.4316, 0.1592, 0.1908], ["Si", "4a", 0.1395, 0.1824, 0.7101], ["Si", "4a", 0.3482, 0.3282, 0.7813], ["S", "4a", 0.0545, 0.3259, 0.8217], ["S", "4a", 0.1091, 0.1144, 0.1686], ["S", "4a", 0.1616, 0.3414, 0.5456], ["S", "4a", 0.2436, 0.1739, 0.8443], ["S", "4a", 0.316, 0.3674, 0.2509], ["S", "4a", 0.3888, 0.1913, 0.6142], ["S", "4a", 0.4277, 0.2799, 0.9348]], "relaxed_in": "r²SCAN", "starting_structure": "a guess, made by putting other elements into another crystal's structure, and relaxing or resizing it with learned potentials", "slab": {"atoms": 140, "thickness_A": 17.1, "surface_cell": {"a": 13.26, "b": 13.77, "gamma": 78.2}}}, "ground_state": {"method": "r²SCAN", "program": "dft", "energy_above_hull_meV_per_atom": 3, "magnetic_order": "none"}, "notes_on_the_results": {"notes": ["More than 3.5 Å below the face, neighbouring atoms move 0.5 Å against each other as the slab relaxes, so it may no longer be a piece of this crystal. So its figures are unreliable, and none is given as a value."], "on_the_method": {"known_error": "None applies, since it gives no value."}}, "run_times": {"this_property": ["The learned potential PET-OMat, first guess at the structure, which DFT may not use (28 atoms): 15 s on 4 vCPUs (AMD EPYC).", "The learned potential PET-OMat, screening and relaxations of candidate slabs, 8 runs: from 13 s (at most 128 atoms) to 14 min (at most 128 atoms, 16 faces) on 16 vCPUs (AMD EPYC), summing to 36 min.", "r²SCAN single point, 29 runs: from 13 s (56 atoms, 9 k-points) to 14 min (168 atoms, 27 k-points, cell with vacuum) on 16 vCPUs, summing to 1.7 h.", "r²SCAN single point, 3 runs (28 atoms): from 23 s (18 k-points) to 48 s (24 k-points) on 4 vCPUs (AMD EPYC), summing to 1.7 min.", "r²SCAN single point, 3 runs (252 atoms, cell with vacuum): from 4.1 min (3 k-points) to 15 min (12 k-points) on 32 vCPUs, summing to 33 min.", "r²SCAN relaxation in a fixed cell, 3 runs (cell with vacuum): from 3.7 min (84 atoms, 4 k-points, 13 steps) to 11 min (140 atoms, 9 k-points, 9 steps) on 16 vCPUs (AMD EPYC), summing to 21 min.", "r²SCAN single point with band energies, 2 runs: 14 s (28 atoms, 30 k-points, bands at 1 k-point) and 13 min (140 atoms, 20 k-points, bands at 14 k-points, cell with vacuum) on 16 vCPUs (AMD EPYC).", "r²SCAN single point with band energies (28 atoms, 15 k-points, bands at 1 k-point): 26 s on 4 vCPUs (AMD EPYC).", "HSE06 single point with band energies (28 atoms, 30 k-points, bands at 2 k-points): 74 s on 32 vCPUs (AMD EPYC).", "Together these used 65 vCPU-hours.", "These runs were for 11 cuts of its faces together."]}}